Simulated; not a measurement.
{"formula": "PdAl5", "space_group": "I4/mcm", "property": "orbital make-up of the electronic states", "method": {"name": "r²SCAN, with Löwdin's projections of the states", "program": "our DFT code", "known_error": "In our tests on 61 crystals, our DFT code and VASP agreed within 0.05 eV on a centre and 1 point on a share nine times in ten, but another choice of orbitals often changes a share by 10 to 60% of itself, and typically moves a centre by 0.1 eV, or by 0.3 for an early metal's d and 0.7 for a metal's p."}, "notes": ["Our DFT code projects the states on free atoms' orbitals, made orthogonal by Löwdin's method, and our own script averages over energy, so counts and shares are approximate.", "A shell's centre is the mean energy of the middle 80% of its filled states, over all its element's atoms, and its marks are the means around their 10% and 90% points. Its count includes its share of the bonds, so a formally empty shell has one too.", "Energies are from the Fermi level, and states are counted down to −12 eV, or −17 for Al 3p. A shell may have gaps between its marks, so its centre is a mean and needn't be a level. Weight in a distant band can pull a mark far out, and the centre too.", "Densities of states are of both spins, and are converged to about 5%, except beside narrow peaks and in dips. Those at the Fermi level are averaged over about 0.1 eV, so beside a steep edge they take in its tail.", "The rest of the states lies in shells that aren't named, such as most elements' outer s, or in no orbital, as between the atoms. Most metals' empty p shells aren't projected on, so their neighbours' counts and shares take in part of that weight."], "values": {"filled_shells": {"Pd 4d": {"electrons_per_atom": 9.3, "centre_eV": -5.06, "lower_mark_eV": -6.3, "upper_mark_eV": -3.2}, "Al 3p": {"electrons_per_atom": 2.1, "centre_eV": -4.03, "lower_mark_eV": -8.3, "upper_mark_eV": -0.9}}, "states_at_the_fermi_level_per_eV_per_atom": 0.2, "mean_states_per_eV_per_atom_in_ranges_from_the_fermi_level": {"−1.5 to 0 eV": 0.33, "−0.3 to 0 eV": 0.24, "0 to 0.3 eV": 0.2, "0 to 1.5 eV": 0.29}, "shares_at_the_fermi_level_percent": {"Al 3p": 58, "Pd 4d": 6, "the rest": 36}, "states_at_the_fermi_level_per_eV_per_atom_of_its_element": {"Pd 4d": 0.076, "Al 3p": 0.14}}, "structure": {"cell": {"a": 6.351, "c": 9.989}, "sites": [["Pd", "4a", 0, 0, 0.25], ["Al", "4c", 0, 0, 0], ["Al", "16l", 0.1496, 0.6496, 0.1414]], "relaxed_in": "r²SCAN", "starting_structure": "a guess, made by putting other elements into a known structure and scaling its cell"}, "ground_state": {"method": "r²SCAN", "program": "our DFT code", "energy_above_hull_meV_per_atom": 30, "magnetic_order": "none"}, "notes_on_the_results": {"notes": ["Within 1.5 eV of the Fermi level the density of states, per eV and atom and averaged over about 0.1 eV, is highest (0.40) at the upper end of that range. Within 1.5 eV of the Fermi level it is lowest (0.19) at +0.05 eV."]}, "run_times": {"this_property": ["Our DFT code, r²SCAN single point with density of states (12 atoms, 7×7×7 k-mesh, 13×13×13 k-mesh for the density of states): 8 s on 16 vCPUs (AMD EPYC)."]}}